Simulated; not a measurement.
{"formula": "Ca2YRuO6", "space_group": "Pc", "property": "magnetic ground state among collinear orders", "method": {"name": "r²SCAN", "program": "dft", "known_error": "On insulators without a U in our tests, it told rightly whether a magnet has a net moment or is an antiferromagnet in 124 of 135, missed measured ordered moments by 0.4 μB on average, and gave an order to 9 of 22 that really have none. Its competing phases and elements may have used any of our builds. Put on one zero, their energies agreed within 0.13 meV per atom in nine of ten, but about one magnetic run in fifty ended in another state."}, "notes": ["The moments are spins alone, and a site's is that within a sphere whose radius is about 0.4 of its atom's shortest bond. That holds only a third to three quarters of a 4d or 5d ion's spin.", "A label such as O1 counts that element's sites, in the structure's order."], "caution": "Some of these results are doubtful; see the notes after them.", "structure": {"cell": {"a": 5.469, "b": 5.807, "c": 9.655, "beta": 124.6}, "sites": [["Ca", "2a", 0, 0.1899, 0], ["Ca", "2a", 0.2642, 0.2419, 0.746], ["Y", "2a", 0.5301, 0.318, 0.4901], ["Ru", "2a", 0.7632, 0.2495, 0.2459], ["O", "2a", 0.1267, 0.1922, 0.4729], ["O", "2a", 0.4179, 0.3137, 0.0184], ["O", "2a", 0.5272, 0.0804, 0.3049], ["O", "2a", 0.662, 0.4758, 0.8226], ["O", "2a", 0.8441, 0.0392, 0.6699], ["O", "2a", 0.9942, 0.4343, 0.1924]], "relaxed_in": "r²SCAN", "starting_structure": "a guess, made by putting other elements into another crystal's structure, and relaxing or resizing it with learned potentials"}, "values": {"magnetic_order": "antiferromagnetic", "kind_of_order_is_decided_in_this_method": true, "net_moment_μB_per_formula_unit": 0.0, "site_moments_μB": {"Ru": [1.6, -1.6], "O1": [0.09, -0.09], "O2": [0.1, -0.1], "O3": [0.12, -0.12], "O4": [0.1, -0.1], "O5": [0.1, -0.1], "O6": [0.14, -0.14]}, "list_of_orders": [{"order": "the ground state's order (spins opposed in all of the Ru–Ru pairs at 5.47 Å, half at 5.63 Å and all at 5.81 Å)", "energy_meV_per_magnetic_atom": -15.8}, {"order": "spins opposed in none of the Ru–Ru pairs at 5.47 Å, all at 5.63 Å and none at 5.81 Å", "energy_meV_per_magnetic_atom": -15.3}, {"order": "spins opposed in all of the Ru–Ru pairs at 5.47 Å, half at 5.63 Å and none at 5.81 Å", "energy_meV_per_magnetic_atom": -13.7}, {"order": "spins opposed in none of the Ru–Ru pairs at 5.47 Å, half at 5.63 Å and all at 5.81 Å", "energy_meV_per_magnetic_atom": -13.5}, {"order": "parallel spins", "energy_meV_per_magnetic_atom": 0}]}, "ground_state": {"method": "r²SCAN", "program": "dft", "energy_above_hull_meV_per_atom": 13}, "notes_on_the_results": {"notes": ["By their coarse meshes of k-points, the list's energies can be several meV off.", "Spins are opposed in all of the Ru–Ru pairs at 5.47 Å and in half at 5.63 Å. The spins form (110) layers 1.8 Å apart, two up and two down.", "This is the lowest state found from 13 collinear starts. The list's distances and energies, per Ru, are from rougher runs with fewer k-points, on the structure relaxed from parallel spins. With the full k-points, and relaxed only where that promised a gain, this state lies 15.8 meV per Ru below parallel spins. Relaxing this order promised next to no gain, so its structure is the one to which the parallel start relaxed. The list leaves out further states, from −8.6 up.", "Without a U, the gap in r²SCAN of a compound with moments on an open d shell can be several times too narrow.", "The ground state leaves out spin–orbit coupling, which is strong on Ru, and can change or remove the moments, and with them the order and any gap."]}}